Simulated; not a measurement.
{"series": "Local modes of Ti_Si–H_i in β-Si₃N₄, by charge", "what_changes": "the charge", "about": "These values are gathered from the members' own records, and the series may have further members that aren't given here. A pair of members is compared in the methods that have both. The methods disagree on it if two put it in opposite orders, each by more than any stated margin, and it's otherwise too close to tell if one is within that margin. Signs are counted likewise. A percentage is null where the mean size is within the margin. Agreement between methods doesn't show that they're right.", "quantities": [{"quantity": "the harmonic wavenumber of the highest local vibrational mode of the defect's light atoms and their neighbours, in cm⁻¹", "methods_and_checks": ["Plane-wave PAW DFT in VASP, by finite displacements, in cells of 64 to 224 sites. Each method relaxes the defect itself, on one fixed lattice. A mode counts as local only outside the host's phonon bands, so a defect with none may still vibrate faster than one whose mode lies in a gap between them. Another method's value is for the mode that is highest in r²SCAN, though it may not be that method's own highest. It's r²SCAN's value times their ratio, which may be from a smaller cell or fewer k-points. A small v is a vacancy. For modes of H, r²SCAN passed a check against 43 measured lines, mostly stretches, in Si, Ge, III–V and II–VI compounds and oxides. Taking the anharmonic fundamental where one is given, it was 3.3% off on average and 12% at worst, and its changes between defects in one host were 15% off, with the right sign in all 61 that were over 3%. Ten of those stretches have only a harmonic value, which was 5% too high on average. With the same anharmonic shifts, HSE06 was about 4% off (mostly too high), PBEsol 6% (mostly too low) and RPBE 3%."], "members": [{"member": "-2", "note": "In r²SCAN it lies 55% above the host's phonon bands. The light atom with the largest share is H (96%), which is nearest to Si at 1.74 Å and Si at 1.75 Å.", "r²SCAN": 1734.0, "HSE06": 1731.0, "PBEsol": 1701.0, "RPBE": 1716.0}, {"member": "-1", "note": "In r²SCAN it lies 54% above the host's phonon bands. The light atom with the largest share is H (96%), which is nearest to Ti at 1.73 Å and Si at 1.78 Å.", "r²SCAN": 1725.0, "HSE06": 1736.0, "PBEsol": 1688.0, "RPBE": 1698.0}, {"member": "0", "note": "In r²SCAN it lies 195% above the host's phonon bands. The light atom with the largest share is H (94%), which is nearest to N at 1.03 Å and Ti at 2.29 Å.", "r²SCAN": 3307.0, "HSE06": 3361.0, "PBEsol": 3201.0, "RPBE": 3267.0}, {"member": "+1", "note": "In r²SCAN it lies 125% above the host's phonon bands. The light atom with the largest share is H (93%), which is nearest to N at 1.07 Å and Ti at 2.27 Å.", "r²SCAN": 2521.0, "HSE06": 2591.0, "PBEsol": 2236.0, "RPBE": 2445.0}], "agreement": {"margin": 10.0, "all methods": {"on_each_member's_sign": {"agree": 4, "disagree": 0}, "on_each_pair's_order": {"agree": 5, "disagree": 0, "too_close_to_tell": 1}}, "HSE06 against r²SCAN": {"on_each_member's_sign": {"agree": 4, "disagree": 0}, "on_each_pair's_order": {"agree": 5, "disagree": 0, "too_close_to_tell": 1}, "mean_difference": 33.0, "mean_absolute_difference_as_percent_of_the_mean_size": 1.5, "mean_absolute_difference_in_changes_between_members_as_percent_of_their_mean_size": 4.7}, "PBEsol against r²SCAN": {"on_each_member's_sign": {"agree": 4, "disagree": 0}, "on_each_pair's_order": {"agree": 5, "disagree": 0, "too_close_to_tell": 1}, "mean_difference": -115.0, "mean_absolute_difference_as_percent_of_the_mean_size": 5.0, "mean_absolute_difference_in_changes_between_members_as_percent_of_their_mean_size": 14.9}, "RPBE against r²SCAN": {"on_each_member's_sign": {"agree": 4, "disagree": 0}, "on_each_pair's_order": {"agree": 5, "disagree": 0, "too_close_to_tell": 1}, "mean_difference": -40.2, "mean_absolute_difference_as_percent_of_the_mean_size": 1.7, "mean_absolute_difference_in_changes_between_members_as_percent_of_their_mean_size": 3.4}}}]}